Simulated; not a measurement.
{"material": "Cmcm YGe(001) on P2₁/m ZrS₃(001)", "family": "metals on semiconductors and insulators", "design": {"substrate": "ZrS3", "film": "YGe", "fit": 1}, "method": "One abrupt interface between two stoichiometric slabs in vacuum, at 0 K, with the film strained to the substrate. Indices are on the axes of each space group's standard setting. Each crystal was relaxed beforehand in r²SCAN+rVV10 in VASP. The learned potential PET-MAD ranked its faces and endings, and with D3 chose the arrangement, and but for magnetic metals and some other magnets set the film's thinning and inner displacements and each slab's far face, which DFT holds as they are. r²SCAN+rVV10 in our DFT code (PAW, 480 eV, dipole correction) relaxed up to 6 Å on each side of the interface, and the same atoms of each slab alone, for up to three pairs of endings. The values are those of the pair with the highest work of separation less the cost of its two cuts, which is the potential's less what the bare slabs gain in DFT. Band edges are those of the unstrained bulk crystals in HSE06, plus any spin–orbit shift from r²SCAN in VASP, lined up by the atoms' potentials in each slab's middle, and followed to the interface along any field there.", "check_against_measurements": {"summary": "The barriers were compared with published measurements on 249 pairs, whatever face was measured and with a pair's two barriers related by its measured gap, and were 0.45 eV off for electrons and 0.53 for holes (root mean square), with the largest misses on wide gaps. Their differences between two substrates under one metal beat predicting none, though for electrons only narrowly without the gaps of over 5 eV, but those between two metals on one substrate didn't: they were 0.44 eV off against 0.38, though 70% of those measured at 0.2 eV or more had the right sign. The works were compared with those of 62 pairs, mostly from liquid drops on ceramics or glass and then raised by 28% (the median by which the solid metals' calculated surface energies exceed their liquids' measured surface tensions), and were 0.76 J/m² too high on average, most of all on nitrides, SiC and diamond, and their differences were worse than predicting none (1.04 against 0.54 J/m²). The dipole is unchecked. Where two metals' barriers were calculated to differ by 0.65 eV or more, the measured difference was typically a third of that, so a ranking of metals is the calculation's, and may not hold in real contacts. The 25 electron barriers that were calculated at 0.6 eV or less, with 1.5 eV or more for holes, were 0.5 eV too low on average. About a fifth of the library was added after this comparison: most of its magnets, ordered alloys and semimetals, every crystal of over 24 atoms, and those with Pr, Nd or a noble gas. Eleven electron barriers with those metals, seven of them Cr's, were then 0.77 eV off, or 0.43 without Cr on BN, which was 2.2 eV too low. Three more were stopped unfinished.", "properties": {"electron barrier": {"bar": "missed, with an error in a change of substrate of 0.63 eV, against a bar of 0.40 and 1.31 for predicting no change", "least_change_taken_as_resolved": "0.65 eV"}, "hole barrier": {"bar": "missed, with an error in a change of substrate of 0.80 eV, against a bar of 0.40 and 1.71 for predicting no change", "least_change_taken_as_resolved": "0.8 eV"}}, "failed": {"a barrier's change between two metals on one substrate": "an error of 0.44 eV, against a bar of 0.40 and 0.38 for predicting no change", "work of separation": "an error in a change of 1.04 J/m², against a bar of 0.45 and 0.54 for predicting no change"}}, "known_limit": "Against measurements of liquid metals on crystals with a gap, this method's works of separation did worse than predicting no change. They are those of ideal, clean faces, and can be many times the measured ones, above all on diamond, SiC and nitrides.", "warnings": ["Nothing tests how far the two crystals would react in time, or whether this interface could be grown. Other faces, endings or oxygen contents can give very different values."], "caution": "Some of these results are doubtful; see the notes after them.", "substrate": {"formula": "ZrS3", "space_group": "P2_1/m", "lattice_lengths_A": [5.143, 3.637, 9.022], "face": "(001)", "cells_in_the_ending": 1, "outer_planes_before_relaxing": "S₂, Zr at 1.6 Å, S at 2.5 Å", "on_the_relaxed_bare_face": "each element's outermost atom lies at a depth of 0.0 Å for S and 1.6 Å for Zr", "hse06_gap_eV": 1.97, "r2scan_rvv10_gap_without_spin_orbit_coupling_eV": 1.43, "spin_orbit_coupling_included": true, "bare_ionisation_energy_eV": 6.6, "bare_electron_affinity_eV": 4.64}, "film": {"formula": "YGe", "space_group": "Cmcm", "lattice_lengths_A": [4.276, 10.685, 3.942], "face": "(001)", "cells_in_the_ending": 1, "outer_planes_before_relaxing": "YGe, YGe at 2.0 Å", "on_the_relaxed_bare_face": "each element's outermost atom lies at a depth of 0.0 Å for Ge and 0.1 Å for Y", "note": "The lattice lengths are the unstrained crystal's, and the bare levels the strained film's.", "bare_work_function_eV": 3.23}, "fit": "5 cells of YGe(001) on 6 of ZrS₃(001), with [010] along [100], in 112.2 Å² and 204 atoms; the film is strained by +2.1% and −3.7% in the plane and +0.2% along its normal", "values": {"electron_barrier_eV": 0.08, "hole_barrier_eV": 1.88, "work_of_separation_J_per_m2": 1.26, "shortest_distance_across_A": 2.27, "interface_dipole_eV": -1.49}, "standard_errors": {"electron_barrier_eV": 0.2, "hole_barrier_eV": 0.2, "interface_dipole_eV": 0.2}, "definitions": {"electron_barrier_eV": "The substrate's conduction edge less the Fermi level.", "hole_barrier_eV": "The Fermi level less the substrate's valence edge.", "work_of_separation_J_per_m2": "The energy to part the interface into two relaxed slabs, with the film still strained.", "shortest_distance_across_A": "The shortest distance between an atom of the substrate and one of the film.", "interface_dipole_eV": "How far joining raises the film's levels against the substrate's, from where a common vacuum level puts them.", "standard_errors": "Rough allowances for tied endings, a field in a slab, charge in r²SCAN's bands or a semimetal's gap on the k-mesh. They aren't statistical, and leave out the method's own error."}, "search": ["the learned potential PET-MAD, with D3's dispersion, relaxed 32 placings, and has a work of separation of 1.44 J/m² for this one", "ZrS₃ ends, before relaxing and in one cell of its face, in S₂, Zr at 1.6 Å, S at 2.5 Å", "YGe ends, before relaxing and in one cell of its face, in YGe, YGe at 2.0 Å"], "other_endings": [], "bonding": "shortest distance across 2.27 Å (Ge–S, the film's atom first); contacts within 1.17 times their covalent radii and 0.7 Å of both atoms' shortest: Ge–S 2.7 per nm² at 2.27–2.34 Å, Y–S 12.5 per nm² at 2.65–3.44 Å", "structure": {"cell_A": [[0.0, 10.286, 0.0], [-10.91, -5.143, 0.0], [0.0, 0.0, 50.4]], "symbols": "S S Zr S S Zr S S S S Zr S S Zr S S S S Zr S S Zr S S S S Zr S S Zr S S S S Zr S S Zr S S S S Zr S S Zr S S S S Zr S S Zr S S S S Zr S S Zr S S S S Zr S S Zr S S S S Zr S S Zr S S S S Zr S S Zr S S S S Zr S S Zr S S S S Zr S S Zr S S S S Zr S S Zr S S S S Zr S S Zr S S S S Zr S S Zr S S S S Zr S S Zr S S S S Zr S S Zr S S Y Ge Y Ge Y Ge Y Ge Y Ge Y Ge Y Ge Y Ge Y Ge Y Ge Y Ge Y Ge Y Ge Y Ge Y Ge Y Ge Y Ge Y Ge Y Ge Y Ge Y Ge Y Ge Y Ge Y Ge Y Ge Y Ge Y Ge Y Ge Y Ge Y Ge", "substrate_atoms": 144, "positions_from_the_learned_potential_A": [[-6.36, 5.06, 7.04], [-6.37, 1.98, 7.05], [-4.55, 0.95, 8.62], [-4.55, 3.52, 9.53], [-6.37, 0.94, 10.48], [-6.36, 3.52, 11.39], [-4.55, 2.47, 12.95], [-4.55, 4.54, 12.97], [-6.36, 1.09, 15.99], [-6.36, 3.15, 16.01], [-4.55, 2.11, 17.57], [-4.55, 4.68, 18.47], [-6.36, 2.11, 19.44], [-6.36, 4.68, 20.34], [-4.55, 3.64, 21.9], [-4.55, 0.56, 21.92], [-6.36, 2.25, 24.94], [-6.36, 4.31, 24.96], [-4.55, 3.27, 26.52], [-4.57, 0.68, 27.56], [-6.35, 3.23, 28.36], [-6.42, 0.63, 29.41], [-4.38, 4.63, 30.68], [-4.62, 1.68, 30.89], [-6.36, -0.09, 7.04], [-6.37, 7.12, 7.05], [-4.55, 6.09, 8.62], [-4.55, -1.62, 9.53], [-6.37, 6.08, 10.48], [-6.36, -1.63, 11.39], [-4.55, 7.62, 12.95], [-4.55, -0.61, 12.97], [-6.36, 6.23, 15.99], [-6.36, -1.99, 16.01], [-4.55, 7.25, 17.57], [-4.55, -0.46, 18.47], [-6.36, 7.25, 19.44], [-6.36, -0.46, 20.34], [-4.55, -1.5, 21.9], [-4.55, 5.7, 21.92], [-6.36, -2.89, 24.94], [-6.36, -0.83, 24.96], [-4.55, -1.87, 26.52], [-4.57, 5.85, 27.34], [-6.35, -1.89, 28.46], [-6.35, 5.73, 29.2], [-3.32, -1.13, 31.81], [-4.59, 6.71, 30.83], [-2.73, 5.06, 7.04], [-2.73, 1.98, 7.05], [-0.91, 0.95, 8.62], [-0.91, 3.52, 9.53], [-2.73, 0.94, 10.48], [-2.73, 3.52, 11.39], [-0.91, 2.47, 12.95], [-0.91, 4.54, 12.97], [-2.73, 1.09, 15.99], [-2.73, 3.15, 16.01], [-0.91, 2.11, 17.57], [-0.91, 4.68, 18.47], [-2.73, 2.11, 19.44], [-2.73, 4.68, 20.34], [-0.91, 3.64, 21.9], [-0.91, 0.56, 21.92], [-2.73, 2.25, 24.94], [-2.73, 4.31, 24.96], [-0.91, 3.27, 26.52], [-0.97, 0.71, 27.47], [-2.67, 3.26, 28.43], [-2.72, 0.6, 29.41], [-10.81, -0.89, 31.4], [-0.84, 1.58, 31.0], [-2.73, -0.09, 7.04], [-2.73, 7.12, 7.05], [-0.91, 6.09, 8.62], [-0.91, 8.66, 9.53], [-2.73, 6.08, 10.48], [-2.73, 8.66, 11.39], [-0.91, 7.62, 12.95], [-0.91, 9.68, 12.97], [-2.73, 6.23, 15.99], [-2.73, 8.29, 16.01], [-0.91, 7.25, 17.57], [-0.91, 9.82, 18.47], [-2.73, 7.25, 19.44], [-2.73, -0.46, 20.34], [-0.91, 8.78, 21.9], [-0.91, 5.7, 21.92], [-2.73, 7.39, 24.94], [-2.73, -0.83, 24.96], [-0.91, 8.42, 26.52], [-0.87, 5.83, 27.41], [-2.77, 8.42, 28.39], [-2.76, 5.86, 29.12], [-0.71, 9.8, 30.71], [-1.07, 6.93, 30.66], [-10.0, -0.09, 7.04], [-10.01, -3.16, 7.05], [-8.18, 6.09, 8.62], [-8.18, -1.62, 9.53], [-10.0, -4.2, 10.48], [-10.0, -1.63, 11.39], [-8.18, -2.67, 12.95], [-8.18, -0.61, 12.97], [-10.0, -4.06, 15.99], [-10.0, -1.99, 16.01], [-8.18, -3.03, 17.57], [-8.18, -0.46, 18.47], [-10.0, -3.04, 19.44], [-10.0, -0.46, 20.34], [-8.18, -1.5, 21.9], [-8.18, 5.7, 21.92], [-10.0, -2.89, 24.94], [-10.0, -0.83, 24.96], [-8.18, -1.87, 26.52], [-8.16, 5.84, 27.38], [-9.97, -1.88, 28.45], [-9.97, -4.49, 29.18], [-7.02, -1.06, 31.64], [-8.15, -3.61, 30.87], [-10.0, 5.06, 7.04], [-10.01, 1.98, 7.05], [-8.18, 0.95, 8.62], [-8.18, 3.52, 9.53], [-10.0, 0.94, 10.48], [-10.0, 3.52, 11.39], [-8.18, 2.47, 12.95], [-8.18, 4.54, 12.97], [-10.0, 1.09, 15.99], [-10.0, 3.15, 16.01], [-8.18, 2.11, 17.57], [-8.18, 4.68, 18.47], [-10.0, 2.11, 19.44], [-10.0, 4.68, 20.34], [-8.18, 3.64, 21.9], [-8.18, 0.56, 21.92], [-10.0, 2.25, 24.94], [-10.0, 4.31, 24.96], [-8.18, 3.27, 26.52], [-8.19, 0.68, 27.53], [-10.01, 3.26, 28.34], [-10.08, 0.66, 29.37], [-8.13, 4.59, 30.71], [-8.29, 1.74, 30.8], [-7.44, 5.64, 43.31], [-7.43, -1.56, 43.36], [-9.62, -2.29, 41.33], [-9.62, 5.12, 41.34], [-7.44, 5.67, 39.33], [-7.44, -1.75, 39.32], [-9.62, -2.3, 37.35], [-9.62, 5.11, 37.4], [-7.46, 5.68, 35.41], [-7.4, -1.71, 35.34], [-9.33, -2.28, 33.06], [-9.66, 5.04, 33.53], [-5.25, 0.49, 43.31], [-5.25, 3.58, 43.36], [-7.44, 2.85, 41.33], [-7.44, -0.02, 41.34], [-5.25, 0.53, 39.33], [-5.26, 3.39, 39.32], [-7.45, 2.83, 37.4], [-7.47, -0.02, 37.36], [-5.28, 0.6, 35.5], [-5.27, 3.44, 35.39], [-7.52, 3.09, 33.03], [-7.44, 0.14, 33.54], [-3.07, 5.64, 43.31], [-3.07, 8.72, 43.36], [-5.25, -2.29, 41.33], [-5.25, 5.12, 41.34], [-3.07, 5.67, 39.33], [-3.07, 8.54, 39.32], [-5.25, -2.31, 37.37], [-5.25, 5.11, 37.37], [-3.08, 5.67, 35.29], [-3.05, 8.57, 35.36], [-5.23, -2.23, 33.27], [-5.33, 5.06, 33.52], [-0.89, 0.49, 43.31], [-0.89, 3.58, 43.36], [-3.07, 2.85, 41.33], [-3.07, -0.02, 41.34], [-0.89, 0.53, 39.33], [-0.89, 3.39, 39.32], [-3.05, 2.85, 37.35], [-3.06, -0.02, 37.36], [-0.85, 0.57, 35.4], [-0.83, 3.44, 35.18], [-3.27, 3.06, 32.85], [-3.14, 0.18, 33.63], [-9.62, 0.49, 43.31], [-9.62, 3.58, 43.36], [-0.89, 7.99, 41.33], [-0.89, 5.12, 41.34], [-9.62, 0.53, 39.33], [-9.62, 3.39, 39.32], [-0.89, 7.97, 37.38], [-0.9, 5.1, 37.29], [-9.66, 0.57, 35.35], [-9.63, 3.43, 35.39], [-0.99, 8.25, 33.02], [-0.96, 5.19, 33.26]], "relaxed_positions_A": [[-6.36, 5.06, 7.04], [-6.37, 1.98, 7.05], [-4.55, 0.95, 8.62], [-4.55, 3.52, 9.53], [-6.37, 0.94, 10.48], [-6.36, 3.52, 11.39], [-4.55, 2.47, 12.95], [-4.55, 4.54, 12.97], [-6.36, 1.09, 15.99], [-6.36, 3.15, 16.01], [-4.55, 2.11, 17.57], [-4.55, 4.68, 18.47], [-6.36, 2.11, 19.44], [-6.36, 4.68, 20.34], [-4.55, 3.64, 21.9], [-4.55, 0.56, 21.92], [-6.36, 2.25, 24.94], [-6.36, 4.31, 24.96], [-4.55, 3.27, 26.52], [-4.56, 0.68, 27.54], [-6.36, 3.22, 28.36], [-6.43, 0.64, 29.41], [-4.42, 4.64, 30.66], [-4.64, 1.69, 30.88], [-6.36, -0.09, 7.04], [-6.37, 7.12, 7.05], [-4.55, 6.09, 8.62], [-4.55, -1.62, 9.53], [-6.37, 6.08, 10.48], [-6.36, -1.63, 11.39], [-4.55, 7.62, 12.95], [-4.55, -0.61, 12.97], [-6.36, 6.23, 15.99], [-6.36, -1.99, 16.01], [-4.55, 7.25, 17.57], [-4.55, -0.46, 18.47], [-6.36, 7.25, 19.44], [-6.36, -0.46, 20.34], [-4.55, -1.5, 21.9], [-4.55, 5.7, 21.92], [-6.36, -2.89, 24.94], [-6.36, -0.83, 24.96], [-4.55, -1.87, 26.52], [-4.58, 5.85, 27.32], [-6.35, -1.89, 28.45], [-6.34, 5.74, 29.2], [-3.31, -1.09, 31.79], [-4.59, 6.73, 30.82], [-2.73, 5.06, 7.04], [-2.73, 1.98, 7.05], [-0.91, 0.95, 8.62], [-0.91, 3.52, 9.53], [-2.73, 0.94, 10.48], [-2.73, 3.52, 11.39], [-0.91, 2.47, 12.95], [-0.91, 4.54, 12.97], [-2.73, 1.09, 15.99], [-2.73, 3.15, 16.01], [-0.91, 2.11, 17.57], [-0.91, 4.68, 18.47], [-2.73, 2.11, 19.44], [-2.73, 4.68, 20.34], [-0.91, 3.64, 21.9], [-0.91, 0.56, 21.92], [-2.73, 2.25, 24.94], [-2.73, 4.31, 24.96], [-0.91, 3.27, 26.52], [-0.98, 0.71, 27.44], [-2.68, 3.26, 28.43], [-2.74, 0.62, 29.43], [-10.84, -0.88, 31.46], [-0.82, 1.6, 30.99], [-2.73, -0.09, 7.04], [-2.73, 7.12, 7.05], [-0.91, 6.09, 8.62], [-0.91, 8.66, 9.53], [-2.73, 6.08, 10.48], [-2.73, 8.66, 11.39], [-0.91, 7.62, 12.95], [-0.91, 9.68, 12.97], [-2.73, 6.23, 15.99], [-2.73, 8.29, 16.01], [-0.91, 7.25, 17.57], [-0.91, 9.82, 18.47], [-2.73, 7.25, 19.44], [-2.73, -0.46, 20.34], [-0.91, 8.78, 21.9], [-0.91, 5.7, 21.92], [-2.73, 7.39, 24.94], [-2.73, -0.83, 24.96], [-0.91, 8.42, 26.52], [-0.89, 5.83, 27.4], [-2.77, 8.43, 28.38], [-2.78, 5.87, 29.13], [-0.7, 9.82, 30.69], [-1.08, 6.93, 30.65], [-10.0, -0.09, 7.04], [-10.01, -3.16, 7.05], [-8.18, 6.09, 8.62], [-8.18, -1.62, 9.53], [-10.0, -4.2, 10.48], [-10.0, -1.63, 11.39], [-8.18, -2.67, 12.95], [-8.18, -0.61, 12.97], [-10.0, -4.06, 15.99], [-10.0, -1.99, 16.01], [-8.18, -3.03, 17.57], [-8.18, -0.46, 18.47], [-10.0, -3.04, 19.44], [-10.0, -0.46, 20.34], [-8.18, -1.5, 21.9], [-8.18, 5.7, 21.92], [-10.0, -2.89, 24.94], [-10.0, -0.83, 24.96], [-8.18, -1.87, 26.52], [-8.15, 5.84, 27.34], [-9.98, -1.88, 28.44], [-9.97, -4.48, 29.15], [-7.01, -1.06, 31.68], [-8.16, -3.59, 30.84], [-10.0, 5.06, 7.04], [-10.01, 1.98, 7.05], [-8.18, 0.95, 8.62], [-8.18, 3.52, 9.53], [-10.0, 0.94, 10.48], [-10.0, 3.52, 11.39], [-8.18, 2.47, 12.95], [-8.18, 4.54, 12.97], [-10.0, 1.09, 15.99], [-10.0, 3.15, 16.01], [-8.18, 2.11, 17.57], [-8.18, 4.68, 18.47], [-10.0, 2.11, 19.44], [-10.0, 4.68, 20.34], [-8.18, 3.64, 21.9], [-8.18, 0.56, 21.92], [-10.0, 2.25, 24.94], [-10.0, 4.31, 24.96], [-8.18, 3.27, 26.52], [-8.21, 0.67, 27.51], [-10.01, 3.24, 28.33], [-10.11, 0.66, 29.39], [-8.16, 4.6, 30.67], [-8.31, 1.71, 30.79], [-7.41, 5.57, 43.32], [-7.41, -1.63, 43.37], [-9.59, -2.36, 41.35], [-9.59, 5.06, 41.36], [-7.41, 5.6, 39.35], [-7.41, -1.82, 39.33], [-9.6, -2.3, 37.37], [-9.59, 5.12, 37.4], [-7.43, 5.71, 35.45], [-7.38, -1.7, 35.35], [-9.26, -2.28, 33.07], [-9.62, 5.03, 33.51], [-5.23, 0.43, 43.32], [-5.22, 3.51, 43.37], [-7.41, 2.79, 41.35], [-7.41, -0.09, 41.36], [-5.23, 0.46, 39.35], [-5.23, 3.33, 39.33], [-7.42, 2.83, 37.39], [-7.44, 0.0, 37.37], [-5.24, 0.6, 35.51], [-5.25, 3.45, 35.38], [-7.51, 3.1, 33.01], [-7.38, 0.17, 33.57], [-3.04, 5.57, 43.32], [-3.04, 8.66, 43.37], [-5.23, -2.36, 41.35], [-5.23, 5.06, 41.36], [-3.04, 5.6, 39.35], [-3.05, 8.47, 39.33], [-5.21, -2.31, 37.4], [-5.22, 5.12, 37.38], [-3.08, 5.69, 35.33], [-3.04, 8.59, 35.36], [-5.18, -2.24, 33.27], [-5.34, 5.05, 33.5], [-0.86, 0.43, 43.32], [-0.86, 3.51, 43.37], [-3.04, 2.79, 41.35], [-3.04, -0.09, 41.36], [-0.86, 0.46, 39.35], [-0.86, 3.33, 39.33], [-3.03, 2.85, 37.35], [-3.02, 0.0, 37.36], [-0.81, 0.6, 35.42], [-0.82, 3.47, 35.19], [-3.29, 3.09, 32.86], [-3.08, 0.21, 33.63], [-9.59, 0.43, 43.32], [-9.59, 3.51, 43.37], [-0.86, 7.93, 41.35], [-0.86, 5.06, 41.36], [-9.59, 0.46, 39.35], [-9.59, 3.33, 39.33], [-0.86, 7.98, 37.38], [-0.88, 5.13, 37.29], [-9.62, 0.57, 35.38], [-9.61, 3.45, 35.39], [-0.97, 8.29, 33.02], [-0.91, 5.26, 33.33]], "largest_force_eV_per_A": 0.022}, "notes_on_the_results": {"warnings": ["The Fermi level has reached r²SCAN's own conduction band, whose carriers hold it back, so the barriers are less sure. The edges are read just behind the relaxed atoms.", "The joined cell has rearranged, moving an atom of S in ZrS₃ by 1.7 Å, and another search could end elsewhere.", "The crystals have begun to react or mix, and the values include that. These atoms have lost at least half of their shortest bonds to their own crystal, and are bonded to the other: 3 S of ZrS₃ (from S to Y) and 3 S of ZrS₃ (from S to Ge)."]}, "run_times": ["structure search with the learned potential PET-MAD and D3 (204 atoms): 298 s on 16 vCPUs (Intel Xeon).", "r²SCAN+rVV10 potentials and edges of a bulk crystal in our DFT code (8 atoms): 8 s on 16 vCPUs (AMD EPYC).", "HSE06 band edges of a bulk crystal in our DFT code (8 atoms): 9 s on 16 vCPUs (AMD EPYC).", "r²SCAN+rVV10 relaxation of a slab in our DFT code, 3 runs (60 to 204 atoms): 46 to 1,479 s each on 16 vCPUs (Intel Xeon).", "r²SCAN+rVV10 single point of a slab in our DFT code (204 atoms): 360 s on 60 vCPUs (Intel Xeon).", "r²SCAN+rVV10 single point of a slab in our DFT code, 2 runs (60 to 144 atoms): 232 to 255 s each on 16 vCPUs (Intel Xeon)."]}